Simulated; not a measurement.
{"material": "Fm-3m ZrO₂(111) on P-3m1 GeSb₄Te₇(0001)", "family": "junctions of semiconductors and insulators", "design": {"substrate": "GeSb4Te7", "film": "ZrO2 Fm-3m", "fit": 1}, "method": "Our DFT code. r²SCAN+rVV10 with PAW at 480 eV and a dipole correction, on two stoichiometric slabs that meet at one interface, in vacuum. A metal's slab is about 12 Å thick, and another's about 18 to 22 Å, or less in the densest crystals. The learned potential PET-MAD, with D3, thins the strained film, relaxes each slab's far face, and searches the placings of a few stored endings. It moves a magnetic metal, and some other magnets, only as a whole, and those thin as a usual metal does. For up to three pairs of endings, DFT then relaxes up to 6 Å on each side of the interface, with the rest of the film rigid, and the same atoms of each slab alone. The values are those of the pair with the highest work of separation less the cost of its two cuts, which is the potential's less what the bare slabs gain in DFT. Band edges are the unstrained bulk crystals' in HSE06, plus spin–orbit shifts from r²SCAN in VASP where an element is as heavy as Cu (in a magnet, only with Se, Br, Te or I). They are lined up by the atoms' potentials in each slab's middle, and followed to the interface along any field there. Where a metal's carriers enter r²SCAN's own bands, they are read just behind the relaxed atoms. The crystals were relaxed once beforehand in VASP's r²SCAN+rVV10, and PET-MAD ranked their faces.", "check_against_measurements": {"summary": "The valence offsets were compared with published measurements on 103 pairs, whatever face was measured, and the conduction offsets on 40, many of them derived from measured gaps. They were 0.91 and 0.93 eV off (root mean square). Half of the valence offsets were within 0.38 eV, but 19 missed by over 1 eV, and the worst by 3.9 eV. Sorted afterwards, those with a face that is said to be made neutral by a partly filled plane, or with a warning of a field, did no better than predicting no change, and those with a gap of over 6 eV were about 1.2 eV off. The work and the dipole are unchecked. About a fifth of the library was added after this comparison: most of its magnets, ordered alloys and semimetals, every crystal of over 24 atoms, and those with Pr, Nd or a noble gas.", "properties": {"valence offset": {"bar": "missed, with a mean error in a change of 0.92 eV, against a bar of 0.35 and 1.76 for predicting no change", "least_change_taken_as_resolved": "0.95 eV"}, "conduction offset": {"bar": "missed, with a mean error in a change of 0.70 eV, against a bar of 0.35 and 1.42 for predicting no change", "least_change_taken_as_resolved": "0.95 eV"}}}, "known_limit": "Our DFT code often warns that a k-mesh, which is shifted off Γ, lacks the crystal's symmetry. For 107 bulk crystals with that warning, the HSE06 gaps were within 0.1 eV of VASP's. Its effect on the slabs is untested.", "no_result": "The band edges of bulk GeSb₄Te₇ couldn't be calculated, so no DFT was run on the interface. The electrons did not reach self-consistency.", "run_times": ["structure search with the learned potential PET-MAD and D3 (120 atoms): 355 s on 16 vCPUs (AMD EPYC).", "r²SCAN+rVV10 potentials and edges of a bulk crystal in our DFT code, 2 runs (3 to 12 atoms): 3 to 17 s each on 16 vCPUs (AMD EPYC).", "HSE06 band edges of a bulk crystal in our DFT code, 2 runs (3 to 12 atoms): 7 to 36 s each on 16 vCPUs (AMD EPYC, Intel Xeon)."]}